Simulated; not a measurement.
{"property": "how strain changes a point defect's energies", "host": "zinc-blende GaP", "formula": "GaP", "defect": "Zn on a site of Ga paired with a vacancy of P", "symbol": "Zn_Ga–v_P", "method": "Plane-wave PAW DFT, in a supercell of 256 sites with one k-point away from Γ, Gaussian smearing of 0.01 eV and no symmetry, at 0 K and without vibrations, dispersion or spin–orbit coupling. Each charge starts from its own lowest site, structure and spin, which a search of many sites, rebonded shapes and random moves had found in r²SCAN and HSE06, without strain and with an older build. Other low shapes or spins were tried again here, and any that came lower was taken. HSE06 relaxed the atoms to 0.005 eV/Å without strain, and to 0.01 at each strain of the series. DD-r²SCAN and r²SCAN each moved the atoms again, without strain. Each method has its own lattice and elastic constants, and its cutoff's middle is 390 eV in HSE06, 450 eV in DD-r²SCAN and 450 eV in r²SCAN. DD-r²SCAN is a dielectric-dependent global hybrid on r²SCAN, whose 10.7% of exact exchange is the inverse of r²SCAN's optical permittivity. G₀W₀ gives only the slope of the host's gap, on r²SCAN's orbitals and lattice and among 6×6×6 k-points. Each relaxed cell was searched for lower electronic states, with an open shell's net spin held. A strained one starts from the unstrained structure and magnetic order, so another form may come lower under strain. Dipoles come from the stress less the perfect supercell's, averaged over the defect's own symmetry. Charged formation energies have Kumagai and Oba's correction, with r²SCAN's static permittivity and its slope in the strain. Their dipoles take the band edge's own slope, in place of the program's estimated offset.", "known_error": "Against measurements, and as a share of their mean size, HSE06 missed the volumes of 12 dopants in Si, Ge, GaAs and diamond by 20% on average, the pressure shifts of 16 levels in Si, Ge, GaAs and InP by 19%, and the traceless dipoles of 6 defects in Si and diamond by 26%, with every clear sign right. Most of those levels' shifts are largely the band's own. No other host was checked, and so no oxide or nitride.", "definitions": "Strain and stress are positive in tension. The conventional cell's a lies along x and its b in the plane of x and y, and tensors are listed as xx, yy, zz, yz, xz and xy. The elastic dipole is minus the formation energy's slope in the strain, with the atoms' chemical potentials fixed. The relaxation volume is that energy's slope in the pressure, where 1 Å³ is 6.24 meV/GPa. It's the crystal's change of volume at a fixed number of sites. An atom's listed neighbours are only its nearest, and may leave out bonds that are over about a tenth longer. So these volumes and the series leave out the new site that a vacancy's atom may take elsewhere, which its formation volume and enthalpy would include. A charged defect's values depend on where its electrons go, and have the Fermi level tied to the valence band's top unless they name the conduction band. Where a strain splits either edge, dipoles and slopes take its mean, while the series takes the highest valence state and the lowest conduction one. Under biaxial strain the crystal is a film on the named plane with a free face, and under uniaxial stress a bar along the named direction with free sides, both by linear elasticity. Slopes are for the printed orientation under each equivalent plane or direction. The series takes at each sign the one that lowers the energy most, as if the defect could turn. Each charge is oriented and turned by itself, so the difference of two charges' printed slopes needn't be a level's.", "notes": ["By the search it can also take the charge -2, at which it wasn't strained."], "host_crystal": {"space_group": "F-43m", "a_b_c_Å": {"HSE06": [5.465, 5.465, 5.465], "DD-r²SCAN": [5.444, 5.444, 5.444], "r²SCAN": [5.452, 5.452, 5.452]}, "volume_per_atom_Å3": {"HSE06": 20.4, "DD-r²SCAN": 20.17, "r²SCAN": 20.26}, "bulk_modulus_GPa": {"HSE06": 88, "DD-r²SCAN": 91, "r²SCAN": 88}, "elastic_constants_in_HSE06_GPa": {"C11": 142, "C12": 61, "C44": 72}, "band_gap_eV": {"HSE06": 2.27, "DD-r²SCAN": 2.35, "r²SCAN": 1.85}, "gap_under_pressure_meV_per_GPa": {"HSE06": -20.1, "DD-r²SCAN": -17.8, "r²SCAN": -19.1, "G₀W₀": -13.3}, "dipole_to_add_per_unit_charge_for_the_conduction_band_in_HSE06_eV": [-1.8, -1.8, -1.8, 0.0, 0.0, 0.0]}, "states": [{"charge": 2, "net_spin_μB": 0, "structure_in_HSE06": {"point_group_within_0.04_Å": "3m", "in_words": "One Zn has 3 P at 2.30 Å, and lies 0.47 Å from a site of Ga, which in the perfect crystal has 4 neighbours at a mean 2.37 Å. A site of P, which in the perfect crystal has 4 neighbours at a mean 2.37 Å, is empty, with 1 Zn at 2.84 Å and 3 Ga at 2.90 Å from its middle. The host's other largest moves are Ga by 0.54 Å, Ga by 0.54 Å and Ga by 0.54 Å.", "nearest_atoms_Å": ["Zn -0.82 -0.82 0.82", "P -1.93 -1.93 -0.86", "P 0.86 -1.93 1.93", "P -1.93 0.86 1.93", "Ga 2.49 2.49 0.87", "Ga 2.49 -0.87 -2.49", "Ga -0.87 2.49 -2.49"]}, "Bader_charges_and_volumes_in_HSE06": "Zn +0.66 e and 18.5 Å³; the perfect host's Ga +0.97 e and 14.6 Å³; the perfect host's P -0.97 e and 26.2 Å³", "elastic_dipole_eV": {"HSE06": [10.0, 10.0, 10.0, 1.0, 1.0, -1.0], "DD-r²SCAN": [9.6, 9.6, 9.6, 1.0, 1.0, -1.0], "r²SCAN": [9.3, 9.3, 9.3, 0.9, 0.9, -0.9]}, "relaxation_volume_Å3": {"HSE06": 18.2, "DD-r²SCAN": 16.9, "r²SCAN": 17.0}, "relaxation_volume_with_the_Fermi_level_at_the_conduction_band_Å3": {"HSE06": 11.8, "DD-r²SCAN": 11.2, "r²SCAN": 10.8}, "slopes_of_the_formation_energy": {"meV_per_%_of_biaxial_strain": {"(0 0 1), (0 1 0), (1 0 0)": {"HSE06": -114, "DD-r²SCAN": -110, "r²SCAN": -107}}, "meV_per_%_of_strain_under_uniaxial_stress": {"[1 1 0], [1 0 -1], [0 1 -1]": {"HSE06": -45, "DD-r²SCAN": -44, "r²SCAN": -43}, "[1 -1 0], [0 1 1], [1 0 1]": {"HSE06": -66, "DD-r²SCAN": -64, "r²SCAN": -62}}}}, {"charge": 0, "net_spin_μB": 0, "structure_in_HSE06": {"point_group_within_0.04_Å": "m", "in_words": "One Zn has 3 P at 2.31 Å, and lies 0.33 Å from a site of Ga, which in the perfect crystal has 4 neighbours at a mean 2.37 Å. A site of P, which in the perfect crystal has 4 neighbours at a mean 2.37 Å, is empty, with 2 Ga at 2.02 Å, 1 Ga at 2.67 Å and 1 Zn at 2.69 Å from its middle. The host's other largest moves are Ga by 0.39 Å, Ga by 0.39 Å and Ga by 0.30 Å.", "nearest_atoms_Å": ["Zn -0.78 -0.78 0.77", "Ga -0.31 1.87 -2.08", "Ga 1.87 -0.31 -2.08", "P -1.97 -1.97 -0.81", "P -1.96 0.81 1.97", "P 0.81 -1.96 1.97", "Ga 2.33 2.33 0.76"]}, "Bader_charges_and_volumes_in_HSE06": "Zn +0.66 e and 17.5 Å³", "elastic_dipole_eV": {"HSE06": [-5.6, -5.6, -2.0, 0.2, 0.2, 4.2], "DD-r²SCAN": [-6.0, -6.0, -2.4, 0.2, 0.2, 4.3], "r²SCAN": [-5.9, -5.9, -2.6, 0.0, 0.0, 4.0]}, "relaxation_volume_Å3": {"HSE06": -8.1, "DD-r²SCAN": -8.5, "r²SCAN": -8.8}, "slopes_of_the_formation_energy": {"meV_per_%_of_biaxial_strain": {"(0 0 1)": {"HSE06": 95, "DD-r²SCAN": 100, "r²SCAN": 96}, "(0 1 0), (1 0 0)": {"HSE06": 28, "DD-r²SCAN": 32, "r²SCAN": 35}}, "meV_per_%_of_strain_under_uniaxial_stress": {"[1 1 0]": {"HSE06": 3, "DD-r²SCAN": 5, "r²SCAN": 6}, "[1 -1 0]": {"HSE06": 90, "DD-r²SCAN": 93, "r²SCAN": 88}, "[1 0 -1], [0 1 -1]": {"HSE06": 16, "DD-r²SCAN": 18, "r²SCAN": 18}, "[0 1 1], [1 0 1]": {"HSE06": 11, "DD-r²SCAN": 14, "r²SCAN": 17}}}}, {"charge": -1, "net_spin_μB": 1, "structure_in_HSE06": {"point_group_within_0.04_Å": "m", "in_words": "One Zn has 3 P at 2.31 to 2.32 Å, and lies 0.31 Å from a site of Ga, which in the perfect crystal has 4 neighbours at a mean 2.37 Å. A site of P, which in the perfect crystal has 4 neighbours at a mean 2.37 Å, is empty, with 2 Ga at 1.96 Å, 1 Ga at 2.24 Å and 1 Zn at 2.68 Å from its middle. The host's other largest moves are Ga by 0.49 Å and Ga by 0.49 Å. The largest moments, in μB, are 0.37 on Ga.", "nearest_atoms_Å": ["Zn 0.77 -0.78 -0.77", "Ga -1.78 2.12 -0.25", "Ga 0.25 2.12 1.78", "Ga -2.05 -0.53 2.05", "P 1.96 -1.98 0.81", "P -0.81 -1.98 -1.96", "P 1.96 0.82 -1.96"]}, "Bader_charges_and_volumes_in_HSE06": "Zn +0.66 e and 17.1 Å³", "elastic_dipole_eV": {"HSE06": [-8.7, -2.9, -8.7, -1.2, -5.3, 1.2], "DD-r²SCAN": [-9.0, -3.1, -9.0, -1.2, -5.5, 1.2], "r²SCAN": [-9.0, -3.4, -9.0, -1.1, -5.3, 1.1]}, "relaxation_volume_Å3": {"HSE06": -12.4, "DD-r²SCAN": -12.5, "r²SCAN": -13.0}, "relaxation_volume_with_the_Fermi_level_at_the_conduction_band_Å3": {"HSE06": -9.1, "DD-r²SCAN": -9.6, "r²SCAN": -9.9}, "slopes_of_the_formation_energy": {"meV_per_%_of_biaxial_strain": {"(0 0 1), (1 0 0)": {"HSE06": 41, "DD-r²SCAN": 44, "r²SCAN": 48}, "(0 1 0)": {"HSE06": 149, "DD-r²SCAN": 154, "r²SCAN": 150}}, "meV_per_%_of_strain_under_uniaxial_stress": {"[1 1 0], [0 1 -1]": {"HSE06": 8, "DD-r²SCAN": 9, "r²SCAN": 12}, "[1 -1 0], [0 1 1]": {"HSE06": 32, "DD-r²SCAN": 34, "r²SCAN": 35}, "[1 0 -1]": {"HSE06": 18, "DD-r²SCAN": 19, "r²SCAN": 20}, "[1 0 1]": {"HSE06": 127, "DD-r²SCAN": 132, "r²SCAN": 128}}}}], "levels": [{"transition": "(+2/0)", "above_the_valence_band_eV": {"HSE06": 0.5, "DD-r²SCAN": 0.44, "r²SCAN": 0.16}, "growth_of_its_distance_from_the_valence_band_meV_per_GPa": {"HSE06": -82, "DD-r²SCAN": -79, "r²SCAN": -80}, "growth_of_its_distance_from_the_conduction_band_meV_per_GPa": {"HSE06": 62, "DD-r²SCAN": 61, "r²SCAN": 61}}, {"transition": "(0/-1)", "above_the_valence_band_eV": {"HSE06": 1.56, "DD-r²SCAN": 1.5, "r²SCAN": 1.21}, "growth_of_its_distance_from_the_valence_band_meV_per_GPa": {"HSE06": -27, "DD-r²SCAN": -25, "r²SCAN": -26}, "growth_of_its_distance_from_the_conduction_band_meV_per_GPa": {"HSE06": 7, "DD-r²SCAN": 7, "r²SCAN": 7}}], "agreement_of_the_methods": "Each of the defect's volumes and slopes has 3 methods. Of the 23 that aren't close to zero, they agree on every sign, and their range is a median 7% of the largest size. They agree on the order of the charges' volumes.", "series_in_HSE06": {"hydrostatic_pressure": {"volume_change_%": [-1.5, 0.0, 1.5], "pressure_GPa": [1.36, 0.0, -1.27], "band_gap_eV": [2.246, 2.271, 2.295], "charge_+2": {"change_in_formation_energy_meV": [146, 0, -150], "the_same_at_the_conduction_band_meV": [96, 0, -102], "mean_distance_from_Zn_to_its_3_nearest_P_Å": [2.288, 2.299, 2.31], "mean_distance_from_an_empty_site_of_P_to_its_neighbours_Å": [2.858, 2.888, 2.918]}, "charge_0": {"change_in_formation_energy_meV": [-76, 0, 57], "mean_distance_from_Zn_to_its_3_nearest_P_Å": [2.301, 2.31, 2.319], "mean_distance_from_an_empty_site_of_P_to_its_neighbours_Å": [2.31, 2.351, 2.393]}, "charge_-1": {"change_in_formation_energy_meV": [-111, 0, 90], "mean_distance_from_Zn_to_its_3_nearest_P_Å": [2.305, 2.314, 2.323], "mean_distance_from_an_empty_site_of_P_to_its_neighbours_Å": [2.174, 2.21, 2.249]}, "(+2/0)_above_the_valence_band_eV": [0.392, 0.503, 0.607], "(0/-1)_above_the_valence_band_eV": [1.524, 1.559, 1.592]}, "biaxial_strain_on_(0 0 1)_unless_another_is_named": {"strain_%": [-2.0, -1.0, 0.0, 1.0, 2.0], "stress_GPa": [-3.21, -1.55, 0.0, 1.46, 2.82], "volume_change_per_unit_strain": 1.14, "band_gap_eV": [2.046, 2.16, 2.271, 2.114, 1.959], "rise_of_the_valence_top_beyond_its_mean_slope_meV": [81, 38, 0, 71, 139], "what_spin–orbit_coupling_would_add_to_that_rise_meV": [0, 0, 0, -18, -24], "charge_+2": {"change_in_formation_energy_meV": [338, 178, 0, 17, 7], "the_same_at_the_conduction_band_meV": [-112, -44, 0, -297, -617], "mean_distance_from_Zn_to_its_3_nearest_P_Å": [2.283, 2.291, 2.299, 2.307, 2.316], "mean_distance_from_an_empty_site_of_P_to_its_neighbours_Å": [2.841, 2.864, 2.888, 2.911, 2.935]}, "charge_0": {"plane": ["(0 0 1)", "(0 0 1)", null, "(0 1 0)", "(0 1 0)"], "change_in_formation_energy_meV": [-253, -111, 0, 15, 8], "mean_distance_from_Zn_to_its_3_nearest_P_Å": [2.294, 2.302, 2.31, 2.317, 2.324], "mean_distance_from_an_empty_site_of_P_to_its_neighbours_Å": [2.316, 2.333, 2.351, 2.388, 2.422]}, "charge_-1": {"plane": ["(0 1 0)", "(0 1 0)", null, "(0 0 1)", "(0 0 1)"], "change_in_formation_energy_meV": [-448, -204, 0, -43, -104], "mean_distance_from_Zn_to_its_3_nearest_P_Å": [2.304, 2.308, 2.314, 2.321, 2.328], "mean_distance_from_an_empty_site_of_P_to_its_neighbours_Å": [2.163, 2.187, 2.21, 2.241, 2.271]}, "(+2/0)_above_the_valence_band_eV": [0.208, 0.359, 0.503, 0.502, 0.504], "(0/-1)_above_the_valence_band_eV": [1.363, 1.466, 1.559, 1.5, 1.446]}, "uniaxial_stress_along_[1 1 0]_unless_another_is_named": {"strain_%": [-1.0, 0.0, 1.0], "stress_GPa": [-1.5, 0.0, 1.44], "volume_change_per_unit_strain": 0.56, "band_gap_eV": [2.175, 2.271, 2.183], "rise_of_the_valence_top_beyond_its_mean_slope_meV": [60, 0, 34], "what_spin–orbit_coupling_would_add_to_that_rise_meV": [-17, 0, -6], "charge_+2": {"direction": ["[1 1 0]", null, "[1 -1 0]"], "change_in_formation_energy_meV": [159, 0, -3], "the_same_at_the_conduction_band_meV": [-32, 0, -179], "mean_distance_from_Zn_to_its_3_nearest_P_Å": [2.297, 2.299, 2.305], "mean_distance_from_an_empty_site_of_P_to_its_neighbours_Å": [2.877, 2.888, 2.899]}, "charge_0": {"direction": ["[1 -1 0]", null, "[1 1 0]"], "change_in_formation_energy_meV": [-99, 0, -3], "mean_distance_from_Zn_to_its_3_nearest_P_Å": [2.303, 2.31, 2.311], "mean_distance_from_an_empty_site_of_P_to_its_neighbours_Å": [2.352, 2.351, 2.369]}, "charge_-1": {"direction": ["[1 0 1]", null, "[1 1 0]"], "change_in_formation_energy_meV": [-194, 0, -36], "mean_distance_from_Zn_to_its_3_nearest_P_Å": [2.307, 2.314, 2.32], "mean_distance_from_an_empty_site_of_P_to_its_neighbours_Å": [2.208, 2.21, 2.224]}, "(+2/0)_above_the_valence_band_eV": [0.374, 0.503, 0.503], "(0/-1)_above_the_valence_band_eV": [1.464, 1.559, 1.526]}}, "run_times": ["r²SCAN relaxation and search for lower states of the perfect supercell, in the DFT code (256 atoms): 176 s on 32 vCPUs (AMD EPYC).", "r²SCAN relaxation, in the DFT code, 7 runs (255 atoms): 131 to 1,177 s each on 16 vCPUs (AMD EPYC, Intel Xeon).", "HSE06 relaxation and search for lower states of the perfect supercell, in the DFT code (256 atoms): 56 s on one H200.", "HSE06 relaxation and search for lower states, in the DFT code, 3 runs (255 atoms): 58 to 63 s each on one H100.", "HSE06 relaxations and searches for lower states under strain of the perfect supercell, in the DFT code, 5 runs (256 atoms): 96 to 179 s each on one H200.", "HSE06 relaxations and searches for lower states under strain of the perfect supercell, in the DFT code (256 atoms): 179 s on one H100.", "HSE06 relaxations and searches for lower states under strain, in the DFT code, 3 runs (255 atoms): 414 to 424 s each on one H100.", "DD-r²SCAN relaxation and search for lower states of the perfect supercell, in the DFT code (256 atoms): 72 s on one H100.", "DD-r²SCAN relaxation and search for lower states, in the DFT code, 3 runs (255 atoms): 75 to 78 s each on one H100.", "r²SCAN relaxation and search for lower states, in the DFT code, 3 runs (255 atoms): 237 to 416 s each on 32 vCPUs (AMD EPYC 9755)."]}